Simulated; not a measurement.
{"formula": "Fr3TeF8", "space_group": "I-42m", "property": "a calculation that gave no result", "of": {"calculation": "magnetocrystalline anisotropy", "settings": {"functional": "r2SCAN", "self-consistent": false}}, "method": {"name": "magnetocrystalline anisotropy, for the crystal as relaxed in r²SCAN", "program": "dft"}, "notes": ["The remaining notes are on the crystal's structure and ground state.", "Nearly all the compounds of Fr from which the hull is built are copies of like elements' compounds, so a missing competing phase is likelier than usual.", "r²SCAN can choose the wrong magnetic order, or give one to a crystal that really has none."], "caution": "The crystal's structure or ground state is in some doubt; see the notes after the results.", "structure": {"cell": {"a": 7.368, "c": 9.295}, "sites": [["Fr", "2a", 0, 0, 0], ["Fr", "4d", 0, 0.5, 0.25], ["Te", "2b", 0, 0, 0.5], ["F", "8i", 0.118, 0.118, 0.3165], ["F", "8i", 0.1903, 0.1903, 0.5643]], "relaxed_in": "r²SCAN", "starting_structure": "a guess, made by putting other elements into another crystal's structure, with its cell estimated from like compounds, by learned potentials and a fit to DFT's volumes"}, "ground_state": {"method": "r²SCAN", "program": "dft", "energy_above_hull_meV_per_atom": 14, "magnetic_order": "antiferromagnetic"}, "notes_on_the_results": {"notes": ["The anisotropy is not settled, since the spins' response to spin–orbit coupling could not be solved in second variation. Self-consistent runs, which don't need that response, weren't made.", "The remaining notes are on the crystal's structure and ground state.", "In r²SCAN, a gap as narrow as this crystal's is often half the real one, or less.", "By the formula's charges, its Te has a partly filled s shell, so in the real crystal those ions may split into two valences, and have no moments. In our tests the lowest forms of BaBiO₃, SrBiO₃ and BiO₂ had two Bi sites and no moments."]}, "run_times": {"this_calculation": ["r²SCAN single point with force-theorem magnetic anisotropy, stopped by an error (24 atoms, 32 k-points, spin-polarised): 3.7 min on 16 vCPUs (Intel Xeon).", "r²SCAN single point (24 atoms, 32 k-points, spin-polarised): 2.5 min on 4 vCPUs (Intel Xeon).", "pymatgen, Ewald sums of magnetic dipoles: 2 s on 4 vCPUs (Intel Xeon).", "Together these used 70 vCPU-minutes."]}}